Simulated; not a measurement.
{"property": "local vibrational modes of a defect", "host": "4H-SiC", "formula": "SiC", "defect": "O on a site of C paired with P on a site of Si", "symbol": "O_C–P_Si", "charge": "+2", "space_group_of_the_host": "P6_3mc", "series": ["Local modes of P on a site of Si paired with another defect, in 4H-SiC", "Local modes of O_C–P_Si in 4H-SiC, by charge", "Local modes of O_C–P_Si(+2) across hosts"], "method": "Every value is calculated by DFT, and not measured, in the plane-wave PAW program VASP 6.6.1, and is in the meta-GGA r²SCAN unless it's under another method's name. The cell has 96 sites, on the lattice of r²SCAN in our DFT code, with one mean-value k-point, a cutoff of 500 eV and the PAW files C_GW_new, O_GW_new, P_GW and Si. Its charge has a uniform background, and its forces no correction for that. Each run began with a rough one in PBEsol, from neutral atoms, whose mismatch in charge can set off a BRMIX warning there. The form and spin that it starts from were the lowest at this charge in HSE06, in a search of many sites, shapes and spins in our DFT code, on an earlier build, in which this charge is stable for some Fermi levels. That leaves out states whose carrier spreads into the host's bands. Such a search misses a lower form in about 4% of cases. r²SCAN relaxed that start, and moved each light atom (P#1 and O#2) by ±0.02 Å along three axes. The other force constants began as the perfect supercell's in r²SCAN, with guessed springs for new bonds. Those that a local mode needs were then calculated, by further moves along it, until at least 95% of it lay along calculated moves. That analysis is by our own code. To compare methods, the screened hybrid HSE06 and the GGAs PBEsol and RPBE were each set to relax the defect in that cell, and to move it there along the highest of those modes, up to three (only the highest of a degenerate set), allowing for a small change in their shape. All keep that one lattice. Each method's own would change its values. There is no dispersion term, spin–orbit coupling, temperature or zero-point expansion of the lattice.", "lab_check": "For modes of heavier atoms, r²SCAN passed a check against 45 measured lines in semiconductors, with none in an oxide. It found no mode for one. Its harmonic values of the rest were 2.0% off on average and 9% at worst, and its changes between defects in one host were 8% off, with the right sign in 269 of the 270 that were over 3%. HSE06 was about 2% off, and PBEsol and RPBE 3 to 4% too low. Over both H and heavier atoms, 45 isotope shifts were 4.6% off. Most of the measured lines were read in abstracts, reviews and tables, and no mode in a gap of the host's bands was among them.", "known_error": "In 95 defects in oxides, nitrides and other crystals with wide gaps, a cell of about twice this size changed local modes by 0.5% on average and 2.6% at most, but for one that relaxed otherwise. A 2×2×2 k-mesh changed those of about 120 defects by 0.2% on average and 3% at most. Harder PAW files at 950 eV changed 115 defects' modes by 0.5% on average and 7% at most. Moving every atom changed three defects' by at most 0.2%. A mode near a band's edge can count as local in one cell and not in another, and one can be missed if it's weakly localised, above all in a gap, or if it lies mostly on a displaced neighbour. Under 1,000 cm⁻¹ HSE06's values, which come from its forces, are now and then rough. ", "definitions": "A local mode here lies outside the perfect crystal's phonon bands (over 1% above their top, or in a gap and 2.5% clear of them), and has at least 30% of its kinetic energy on the light atoms and their neighbours. The defect's other atoms may have modes of their own, which are given apart, and only where they were calculated and lie over 2% above the bands. The point group is that of the atoms within about 3 Å of the defect, to 0.05 Å. Modes that it makes degenerate are given as one, at their mean, since the cell's shape and its k-points can split them, and can lower the point group too. Wavenumbers are harmonic unless they're called anharmonic, and are for each element's commonest isotope. Whether a mode shows in infrared absorption or Raman scattering isn't calculated. A light atom's force constants and own wavenumbers are with every other atom held, along its three principal axes, and aren't lines of a spectrum. Its quartiles are those of the wavenumbers among which its kinetic energy along that axis is shared once all atoms move. Inside the host's bands these are rough, since they rest mostly on the perfect crystal's force constants, and are no sharp lines. A small v is a vacancy.", "structure_in_r²SCAN": {"shape": "One P lies on a 4-fold site of Si, with 3 C at 1.79 Å. One O lies 0.44 Å from a 4-fold site of C, with 3 Si at 1.84 to 1.85 Å. Those two atoms are 2.61 Å apart.", "point_group": "Cs", "atoms_Å": {"P#1": "0.000 0.000 0.000", "O#2": "-2.122 1.228 -0.893", "C#3": "-0.197 -1.633 -0.703", "C#4": "1.314 0.988 -0.703", "C#5": "-0.182 0.105 1.776", "Si#6": "-1.836 1.062 -2.705", "Si#7": "-1.826 2.878 -0.123", "Si#8": "-3.405 0.144 -0.123", "C#9": "-1.771 2.765 1.740", "C#10": "-0.258 3.647 -0.745"}, "largest_force_left_eV/Å": 0.004}, "electrons_in_r²SCAN": {"net_spin_μB": 1, "moments_in_the_atoms'_spheres_μB": {"P#1": 0.36, "O#2": 0.07}, "least_gap_within_one_spin_at_the_k_point_eV": 1.78, "energies_of_other_net_spins_above_it_unrelaxed_eV": {"3 μB": 2.98}}, "top_of_the_host's_phonon_bands_in_r²SCAN": "956 cm⁻¹, from the force constants of a perfect cell of 160 sites. Those lack the long-range field of the longest longitudinal optical waves, which may lie higher, or in a gap. Without that field a gap among the optical bands can also close, and a mode in it then isn't listed.", "local_modes": [{"r²SCAN_wavenumber_cm⁻¹": 720, "degeneracy": 1, "lies": "in the gap between the host's phonon bands, from 627 to 740 cm⁻¹", "motion": "It's mostly a motion of other atoms, with under a tenth of its kinetic energy on P#1 and O#2.", "shares_of_its_kinetic_energy": {"C#5": 0.28, "C#10": 0.14, "C#9": 0.1, "C#4": 0.09}, "moves_for_a_longest_of_1": {"P#1": "-0.06 -0.01 -0.06", "O#2": "0.03 0.02 0.10", "C#3": "-0.13 0.02 -0.16", "C#4": "0.46 -0.33 -0.04", "C#5": "0.78 -0.52 0.36", "Si#7": "0.03 0.10 0.05", "Si#8": "-0.05 -0.04 0.03", "C#9": "0.01 -0.52 -0.27", "C#10": "0.00 -0.69 -0.21"}, "changes_of_bonds_with_those_moves": {"P#1–C#4": 0.2, "P#1–C#5": 0.3, "O#2–Si#6": 0.11}, "by_method_cm⁻¹": {"r²SCAN": 720, "HSE06": 725, "PBEsol": 710, "RPBE": 715}, "methods'_range_as_%_of_their_mean": 2.1}], "light_atoms_in_r²SCAN": [{"atom": "P#1", "neighbours_Å": {"C#3": 1.788, "C#4": 1.788, "C#5": 1.789}, "principal_axes": [{"axis": "0.29 0.83 0.48", "force_constant_eV/Å²": 30.6, "own_wavenumber_cm⁻¹": 518, "quartiles_cm⁻¹": [300, 420, 570]}, {"axis": "0.49 0.30 -0.82", "force_constant_eV/Å²": 30.6, "own_wavenumber_cm⁻¹": 518, "quartiles_cm⁻¹": [300, 410, 580]}, {"axis": "0.82 -0.47 0.32", "force_constant_eV/Å²": 12.7, "own_wavenumber_cm⁻¹": 334, "quartiles_cm⁻¹": [260, 280, 350]}]}, {"atom": "O#2", "neighbours_Å": {"Si#6": 1.843, "Si#7": 1.845, "Si#8": 1.847}, "principal_axes": [{"axis": "0.44 0.89 0.14", "force_constant_eV/Å²": 14.9, "own_wavenumber_cm⁻¹": 503, "quartiles_cm⁻¹": [430, 510, 530]}, {"axis": "0.43 -0.07 -0.90", "force_constant_eV/Å²": 14.2, "own_wavenumber_cm⁻¹": 492, "quartiles_cm⁻¹": [430, 500, 540]}, {"axis": "0.79 -0.45 0.41", "force_constant_eV/Å²": 9.46, "own_wavenumber_cm⁻¹": 401, "quartiles_cm⁻¹": [330, 400, 440]}]}], "bonds_by_method_Å": {"mean from P#1 to C#3, C#4 and C#5": {"r²SCAN": 1.788, "HSE06": 1.787, "PBEsol": 1.788, "RPBE": 1.792}, "mean from O#2 to Si#6, Si#7 and Si#8": {"r²SCAN": 1.845, "HSE06": 1.843, "PBEsol": 1.85, "RPBE": 1.855}}, "host_crystal": {"primitive_cell_Å": ["3.0779 0.0000 0.0000", "-1.5390 2.6655 0.0000", "0.0000 0.0000 10.0772"], "supercell_matrices": {"96 sites": [[4, 2, 0], [-2, 2, 0], [1, 2, 1]]}}, "run_times": ["r²SCAN relaxation, force constants and local modes, in VASP, in the small cell (96 atoms): 7,765 s on 16 vCPUs (AMD EPYC).", "HSE06 relaxation and displacements, in VASP, in the small cell (96 atoms): 1,322 s on 32 vCPUs (AMD EPYC).", "PBEsol relaxation and displacements, in VASP, in the small cell (96 atoms): 546 s on 16 vCPUs (Intel Xeon).", "RPBE relaxation and displacements, in VASP, in the small cell (96 atoms): 513 s on 16 vCPUs (Intel Xeon).", "r²SCAN single point at another spin, in VASP, in the small cell (96 atoms): 214 s on 16 vCPUs (Intel Xeon)."]}